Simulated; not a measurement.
{"series": "O replaced by 2 X (3.4 per nm², or 2/3 for each (1×1) cell of the unreconstructed face), on bare anatase TiO₂(101)", "what_changes": "the halogen X", "about": "These values are gathered from the members' own records, and the series may have further members that aren't given here. A pair of members is compared in the methods that have both. The methods disagree on it if two put it in opposite orders, each by more than any stated margin, and it's otherwise too close to tell if one is within that margin. Signs are counted likewise. A percentage is null where the mean size is within the margin. Agreement between methods doesn't show that they're right.", "quantities": [{"quantity": "the mean energy of O(surface) + 2 HX(g) → 2 X(surface) + H₂O(g), in eV", "methods_and_checks": ["r²SCAN+rVV10, on the lowest structures that a search on learned potentials and DFT's relaxations found. A mean or a change counts from the starting surface. RPBE, rev-vdW-DF2 and HSE06 are single points on the r²SCAN+rVV10 structures and lattice, and of those only rev-vdW-DF2 has dispersion. The cell keeps the untreated lattice, so a modified layer can be strained. Energies have no zero-point, thermal or spin–orbit terms, and none is a barrier. These values haven't been checked against measurements."], "members": [{"member": "F", "note": "The added atoms lie on the surface, and break none of its back bonds.", "r²SCAN+rVV10": -1.54, "RPBE": -1.05, "rev-vdW-DF2": -1.31, "HSE06": -1.31}, {"member": "Cl", "note": "The added atoms lie on the surface, and break none of its back bonds.", "r²SCAN+rVV10": -0.93, "RPBE": -0.18, "rev-vdW-DF2": -0.78, "HSE06": -0.58}, {"member": "Br", "note": "The added atoms lie on the surface, and break none of its back bonds.", "r²SCAN+rVV10": -0.93, "RPBE": -0.06, "rev-vdW-DF2": -0.76, "HSE06": -0.5}], "agreement": {"margin": 0.03, "all methods": {"on_each_member's_sign": {"agree": 3, "disagree": 0}, "on_each_pair's_order": {"agree": 2, "disagree": 0, "too_close_to_tell": 1}}, "RPBE against r²SCAN+rVV10": {"on_each_member's_sign": {"agree": 3, "disagree": 0}, "on_each_pair's_order": {"agree": 2, "disagree": 0, "too_close_to_tell": 1}, "mean_difference": 0.703, "mean_absolute_difference_as_percent_of_the_mean_size": 62.1, "mean_absolute_difference_in_changes_between_members_as_percent_of_their_mean_size": 62.3}, "rev-vdW-DF2 against r²SCAN+rVV10": {"on_each_member's_sign": {"agree": 3, "disagree": 0}, "on_each_pair's_order": {"agree": 2, "disagree": 0, "too_close_to_tell": 1}, "mean_difference": 0.183, "mean_absolute_difference_as_percent_of_the_mean_size": 16.2, "mean_absolute_difference_in_changes_between_members_as_percent_of_their_mean_size": 13.1}, "HSE06 against r²SCAN+rVV10": {"on_each_member's_sign": {"agree": 3, "disagree": 0}, "on_each_pair's_order": {"agree": 2, "disagree": 0, "too_close_to_tell": 1}, "mean_difference": 0.337, "mean_absolute_difference_as_percent_of_the_mean_size": 29.7, "mean_absolute_difference_in_changes_between_members_as_percent_of_their_mean_size": 32.8}}}, {"quantity": "the rise of the vacuum level over the slab's inside, in eV", "methods_and_checks": ["r²SCAN+rVV10, on the lowest structures that a search on learned potentials and DFT's relaxations found. A mean or a change counts from the starting surface. RPBE, rev-vdW-DF2 and HSE06 are single points on the r²SCAN+rVV10 structures and lattice, and of those only rev-vdW-DF2 has dispersion. The cell keeps the untreated lattice, so a modified layer can be strained. Energies have no zero-point, thermal or spin–orbit terms, and none is a barrier. These values haven't been checked against measurements."], "members": [{"member": "F", "r²SCAN+rVV10": 1.35, "RPBE": 1.3, "rev-vdW-DF2": 1.26, "HSE06": 1.45}, {"member": "Cl", "r²SCAN+rVV10": 1.25, "RPBE": 1.23, "rev-vdW-DF2": 1.09, "HSE06": 1.33}, {"member": "Br", "r²SCAN+rVV10": 1.1, "RPBE": 1.04, "rev-vdW-DF2": 0.9, "HSE06": 1.19}], "agreement": {"margin": 0.03, "all methods": {"on_each_member's_sign": {"agree": 3, "disagree": 0}, "on_each_pair's_order": {"agree": 3, "disagree": 0}}, "RPBE against r²SCAN+rVV10": {"on_each_member's_sign": {"agree": 3, "disagree": 0}, "on_each_pair's_order": {"agree": 3, "disagree": 0}, "mean_difference": -0.0433, "mean_absolute_difference_as_percent_of_the_mean_size": 3.5, "mean_absolute_difference_in_changes_between_members_as_percent_of_their_mean_size": 16.0}, "rev-vdW-DF2 against r²SCAN+rVV10": {"on_each_member's_sign": {"agree": 3, "disagree": 0}, "on_each_pair's_order": {"agree": 3, "disagree": 0}, "mean_difference": -0.15, "mean_absolute_difference_as_percent_of_the_mean_size": 12.2, "mean_absolute_difference_in_changes_between_members_as_percent_of_their_mean_size": 44.0}, "HSE06 against r²SCAN+rVV10": {"on_each_member's_sign": {"agree": 3, "disagree": 0}, "on_each_pair's_order": {"agree": 3, "disagree": 0}, "mean_difference": 0.09, "mean_absolute_difference_as_percent_of_the_mean_size": 7.3, "mean_absolute_difference_in_changes_between_members_as_percent_of_their_mean_size": 8.0}}}, {"quantity": "the energy to take off TiX₄(g), in eV", "methods_and_checks": ["r²SCAN+rVV10. Each value is one local removal from the lowest structure that a search found, with ligands from within 5 Å. What stays behind was only relaxed, so a value is an upper bound, and can jump by several eV between members with the atom that was within reach and how well its hole heals. All the methods share those structures, so their agreement doesn't make such a jump a trend in etching. None has been checked against a measurement. RPBE, rev-vdW-DF2 and HSE06 are single points on the r²SCAN+rVV10 structures and lattice, and of those only rev-vdW-DF2 has dispersion. The cell keeps the untreated lattice, so a modified layer can be strained. Energies have no zero-point, thermal or spin–orbit terms, and none is a barrier."], "members": [{"member": "F", "note": "Bonds cut: 4 Ti–O and 3 Ti–F. It had 2 of its 4 ligands, and took 2 from other atoms.", "r²SCAN+rVV10": 3.65, "RPBE": 1.2, "rev-vdW-DF2": 2.87, "HSE06": 2.75}, {"member": "Cl", "note": "Bonds cut: 4 Ti–O and 4 Ti–Cl. It had 1 of its 4 ligands, and took 3 from other atoms.", "r²SCAN+rVV10": 3.03, "RPBE": 0.03, "rev-vdW-DF2": 2.47, "HSE06": 1.64}, {"member": "Br", "note": "Bonds cut: 4 Ti–O and 4 Ti–Br. It had 1 of its 4 ligands, and took 3 from other atoms.", "r²SCAN+rVV10": 2.76, "RPBE": -0.51, "rev-vdW-DF2": 2.22, "HSE06": 1.18}], "agreement": {"margin": 0.03, "all methods": {"on_each_member's_sign": {"agree": 1, "disagree": 1, "too_close_to_tell": 1}, "on_each_pair's_order": {"agree": 3, "disagree": 0}}, "RPBE against r²SCAN+rVV10": {"on_each_member's_sign": {"agree": 1, "disagree": 1, "too_close_to_tell": 1}, "on_each_pair's_order": {"agree": 3, "disagree": 0}, "mean_difference": -2.91, "mean_absolute_difference_as_percent_of_the_mean_size": 92.4, "mean_absolute_difference_in_changes_between_members_as_percent_of_their_mean_size": 92.1}, "rev-vdW-DF2 against r²SCAN+rVV10": {"on_each_member's_sign": {"agree": 3, "disagree": 0}, "on_each_pair's_order": {"agree": 3, "disagree": 0}, "mean_difference": -0.627, "mean_absolute_difference_as_percent_of_the_mean_size": 19.9, "mean_absolute_difference_in_changes_between_members_as_percent_of_their_mean_size": 27.0}, "HSE06 against r²SCAN+rVV10": {"on_each_member's_sign": {"agree": 3, "disagree": 0}, "on_each_pair's_order": {"agree": 3, "disagree": 0}, "mean_difference": -1.29, "mean_absolute_difference_as_percent_of_the_mean_size": 41.0, "mean_absolute_difference_in_changes_between_members_as_percent_of_their_mean_size": 76.4}}}]}